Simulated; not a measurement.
{"series": "Pairs of Ga on a site of Si with a defect on a site of C in 4H-SiC, at the charge +1", "what_changes": "the partner", "about": "These values are gathered from the members' own records, and the series may have further members that aren't given here. A pair of members is compared in the methods that have both. The methods disagree on it if two put it in opposite orders, each by more than any stated margin, and it's otherwise too close to tell if one is within that margin. Signs are counted likewise. A percentage is null where the mean size is within the margin. Agreement between methods doesn't show that they're right.", "quantities": [{"quantity": "the relaxation volume with the Fermi level tied to the conduction band's edge, in Å³", "methods_and_checks": ["Plane-wave PAW DFT, from supercells' stresses, with each method on its own lattice. Against measurements, and as a share of their mean size, HSE06 missed the volumes of 12 dopants in Si, Ge, GaAs and diamond by 20% on average, the pressure shifts of 16 levels in Si, Ge, GaAs and InP by 19%, and the traceless dipoles of 6 defects in Si and diamond by 26%, with every clear sign right. Most of those levels' shifts are largely the band's own. No other host was checked, and so no oxide or nitride."], "members": [{"member": "Cl on a site of C", "HSE06": 15.0, "DD-r²SCAN": 15.0, "r²SCAN": 15.2}, {"member": "O on a site of C", "HSE06": 2.7, "DD-r²SCAN": 2.6, "r²SCAN": 2.7}, {"member": "S on a site of C", "HSE06": 13.5, "DD-r²SCAN": 13.5, "r²SCAN": 13.6}, {"member": "a vacancy of C", "HSE06": 2.4, "DD-r²SCAN": 2.5, "r²SCAN": 2.5}], "agreement": {"margin": 0.7, "all methods": {"on_each_member's_sign": {"agree": 4, "disagree": 0}, "on_each_pair's_order": {"agree": 5, "disagree": 0, "too_close_to_tell": 1}}, "DD-r²SCAN against HSE06": {"on_each_member's_sign": {"agree": 4, "disagree": 0}, "on_each_pair's_order": {"agree": 5, "disagree": 0, "too_close_to_tell": 1}, "mean_difference": 0.0, "mean_absolute_difference_as_percent_of_the_mean_size": 0.6, "mean_absolute_difference_in_changes_between_members_as_percent_of_their_mean_size": 1.2}, "r²SCAN against HSE06": {"on_each_member's_sign": {"agree": 4, "disagree": 0}, "on_each_pair's_order": {"agree": 5, "disagree": 0, "too_close_to_tell": 1}, "mean_difference": 0.1, "mean_absolute_difference_as_percent_of_the_mean_size": 1.2, "mean_absolute_difference_in_changes_between_members_as_percent_of_their_mean_size": 1.2}}}]}